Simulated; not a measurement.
{"film": "amorphous In–Ga–Zn oxide (In:Ga:Zn = 2:1:2)", "defect": "an oxygen vacancy", "series": "Oxygen vacancies in amorphous In–Ga–Zn oxide (In:Ga:Zn = 2:1:2), from site to site", "method": "Plane-wave PAW DFT in our DFT code, at the one k-point (¼, ¼, ¼) and at the film's own fixed lattice. r²SCAN found the structures, with the middle of a smooth cutoff at 330 eV in the searches and then at 540 eV. HSE06, DD-PBE0 and HISS are single points at those structures, at 510 eV. DD-PBE0 has 1/ε∞ = 0.265 of exact exchange, by the film's calculated ε∞, and HISS is a double range-separated hybrid. An even number of electrons was relaxed without spin, and then tested for a lower magnetic state in r²SCAN, but in the hybrids only at saddles with a narrow gap. \"HSE06, relaxed\" is no single point, but has each structure converged again in HSE06. At each charge DFT relaxed starting structures about the site, and for a full shell that stayed there a learned potential proposed more. The lowest form at the site was taken, which needn't be the lowest in the cell. Where hops were searched, it then settled, step by step, into any lower minimum that it reaches with its electrons kept, either over less than 0.2 eV or, if that minimum is no hop away, by a way no higher than its lowest hop. Values are for the settled form unless they say otherwise. A vacancy lies at that O site of the perfect film which is left over when all O are matched to those by the least movement, so it can move while trapped electrons stay on some of the same metals. An ionised one often settles at another site, and its main level then includes that move. Annealing, which wasn't done, would let an ionised one find lower sites and the glass close up further about it, and so raise its levels. A hop moves an O or H by over 1.5 Å to another site, or changes what an H is bonded to. It keeps any trapped electrons at every minimum and saddle on its way, and in r²SCAN has a barrier back of at least 0.15 eV. Its barrier is r²SCAN's highest saddle over the start, with no zero-point energy or correction for images. Where it has several, those within 0.1 eV of that one were tested too, and some lower ones, as where its prefactor is large. Its rate adds the waiting time over any of them that lengthens the wait by a quarter or more in some method. An untested one may still be the slowest. A rate is along that one way, and counts no time in any minimum but the start. A hop's end may fall further. A single hop may be undone, so these aren't the activation energies of diffusion. Climbing-image nudged elastic bands (NEBs) ran towards the likeliest neighbouring minima. A saddle was sought at each hump, and any that converged was relaxed down both sides, until saddles, or NEBs with no hump, joined the two ends, or a few rounds had run. The lowest hops found are given, with each sort of end in turn. Rates are from harmonic transition-state theory with quantum modes and no thermal expansion, times Skodje and Truhlar's tunnelling factor for a parabolic barrier. A prefactor is one saddle's rate divided by exp(−barrier/kT), so it includes the zero-point energy, which the barrier leaves out. Every method's rate has r²SCAN's prefactor, in which any other mode within 15 cm⁻¹ of zero counts as 15. The modes are the whole cell's, at the lower cutoff. Structures and charges are r²SCAN's. In, Ga and Zn count as bonded to O within 2.65, 2.35 and 2.5 Å, and to H within 2.45, 2.2 and 2.25. A bond to O is broken or made if it passes that by 0.15 Å on both sides. Coordinates are in Å from the O, the vacant site, the H or the middle of two H.", "film's_making": "The film is modelled by 7 cubic, periodic and stoichiometric cells of 161 atoms, with no surface and no hydrogen of their own. A learned potential cooled each from a melt, at 10 K/ps from 1,900 to 700 K, at no pressure. 1 more of this film's cells was dropped for beginning to crystallise. r²SCAN relaxed the cells to zero pressure, though a cube keeps a shear stress of about 1 GPa, and aged them: it put a vacancy (neutral, and +2) or a proton at each O, or a hydride beside each metal atom, relaxed, undid that and relaxed again, and kept any form that was over 0.04 eV lower with no O–O or metal–metal bond. A wider search can still find lower ones. A sputtered or ALD film isn't made so, and its structure may differ.", "known_errors": "At 34 sites r²SCAN's search was repeated with twice the effort and another seed. Of their 50 lowest barriers, 37 stayed within 0.05 eV. The rest moved by a median of 24%, and three several-fold, mostly as the defect began in another form. At the full cutoff and with opposite finite differences, 12 hops' r²SCAN prefactors moved by 0.08 of a decade (root mean square; 20%), but the harmonic approximation itself wasn't tested. Converged again in cells eight times as large, in r²SCAN at the lower cutoff, 61 barriers moved by 0.10 eV (root mean square; 12% of their mean), and most where the defect rearranges the film widely. Nine more had saddles whose filled level lay over r²SCAN's conduction edge or within 0.3 eV of it, and at least four of those ionised. Even with their electrons kept at the defect, the nine fell by 25% on average (17% in HSE06 at those structures), and two by over 75%. At the same structures, 31 r²SCAN barriers differed in VASP by 0.05 eV (root mean square; 6%). Against the RPA at the same structures, 36 barriers of defects with H were on average 12% lower in r²SCAN, and 7 to 8% in HSE06 and DD-PBE0, while HISS's scattered by 12%. For 24 of bare vacancies, the root mean square difference was 5% in HSE06 and DD-PBE0, 10% in r²SCAN and 14% in HISS. ", "lab_check": "We found no measured barrier or rate that is known to be this defect's, so these values are unchecked. Models of films' anneals and transistors' drift that were built on like calculations have missed their tests against measurements.", "cell": {"atoms": "In28 Ga14 Zn28 O91", "side_Å": 12.82, "film's_density_g/cm³": 6.03}, "site": "cell 6, site 117 (In2Zn), an O that was chosen at random, apart from its cell's others", "charges": [{"charge": "+2", "start": {"vacant_O_site_in_the_perfect_film": {"its_metals_(and_how_many_O_each_has)": "Zn at 1.97 Å (4 O), In at 2.04 Å (6 O), In at 2.09 Å (5 O)", "Bader_charge_e": -1.29, "electron's_potential_energy_over_the_mean_at_O_eV": 0.73}}, "search": "12 relaxations at neighbouring places, 14 NEBs and 11 saddles", "hops": [{"hop": "the vacancy moves", "saddles_on_the_way": 1, "film's_change": {"furthest_move": "O by 1.82 Å", "move_over_0.5_Å": "2 O and 1 Zn", "bonds_broken": "1 In–O and 1 Zn–O", "bonds_made": "1 In–O and 1 Zn–O"}, "saddle": {"its_unstable_mode_moves_most": "O", "moving_O's_metals": "In at 2.07 Å (5 O), Zn at 2.11 Å (4 O), In at 2.13 Å (4 O), Zn at 2.44 Å (4 O)", "atoms_within_3.5_Å_of_the_moving_O_xyz": "O 0.00 0.00 0.00; In -0.72 -1.86 -0.53; Zn 0.81 -0.12 1.94; In -0.80 1.83 -0.71; Zn 2.23 0.73 -0.66; O 1.94 1.24 1.14; O -2.23 1.82 0.71; O 1.12 -2.86 0.00; O 0.15 -1.99 -2.43; O -2.01 1.09 -2.28; In -0.25 -0.05 -3.33; In -2.12 0.84 2.45; O -0.30 0.73 3.37", "imaginary_wavenumber_cm⁻¹": 46}, "end": {"metals_about_the_emptied_site": "In3Zn"}, "end_over_the_start_eV": {"r²SCAN": 0.12, "HSE06": 0.18, "DD-PBE0": 0.19, "HISS": 0.3, "HSE06, relaxed": 0.17}, "barrier_eV": {"r²SCAN": 0.39, "HSE06": 0.41, "DD-PBE0": 0.43, "HISS": 0.52, "HSE06, relaxed": 0.42}, "barrier's_range_across_methods": {"eV": 0.13, "percent_of_their_mean": 30}, "zero-point_change_eV": -0.03, "rates": {"100 °C": {"prefactor_THz": 14.0, "log10_of_the_rate_per_second": {"r²SCAN": 7.9, "HSE06": 7.6, "DD-PBE0": 7.4, "HISS": 6.1, "HSE06, relaxed": 7.5}, "range_in_decades": 1.7}, "250 °C": {"prefactor_THz": 13.0, "log10_of_the_rate_per_second": {"r²SCAN": 9.3, "HSE06": 9.1, "DD-PBE0": 9.0, "HISS": 8.1, "HSE06, relaxed": 9.1}, "range_in_decades": 1.2}, "400 °C": {"prefactor_THz": 12.0, "log10_of_the_rate_per_second": {"r²SCAN": 10.2, "HSE06": 10.0, "DD-PBE0": 9.9, "HISS": 9.2, "HSE06, relaxed": 10.0}, "range_in_decades": 1.0}}}, {"hop": "the vacancy moves", "saddles_on_the_way": 1, "film's_change": {"furthest_move": "O by 2.05 Å", "move_over_0.5_Å": "1 O", "bonds_broken": "1 Zn–O", "bonds_made": "1 In–O and 1 Zn–O"}, "saddle": {"its_unstable_mode_moves_most": "O", "moving_O's_metals": "In at 1.96 Å (4 O), In at 2.00 Å (4 O)", "atoms_within_3.5_Å_of_the_moving_O_xyz": "O 0.00 0.00 0.00; In -0.08 -0.19 1.95; In 1.10 0.99 -1.36; Zn -1.52 2.31 0.49; O 2.22 -0.79 -1.65; O -0.12 0.33 -2.95; O -1.29 1.45 2.29; In 1.32 -2.65 -1.14; O -3.07 -0.85 0.22; O -0.69 -2.66 -1.95; O -1.50 -1.47 2.68; O 1.70 -0.16 2.96; O -1.37 2.79 -1.43", "imaginary_wavenumber_cm⁻¹": 162}, "end": {"metals_about_the_emptied_site": "In2Zn"}, "end_over_the_start_eV": {"r²SCAN": -0.35, "HSE06": -0.27, "DD-PBE0": -0.26, "HISS": -0.19, "HSE06, relaxed": -0.26}, "barrier_eV": {"r²SCAN": 0.51, "HSE06": 0.55, "DD-PBE0": 0.56, "HISS": 0.64, "HSE06, relaxed": 0.56}, "barrier's_range_across_methods": {"eV": 0.13, "percent_of_their_mean": 24}, "zero-point_change_eV": -0.02, "rates": {"100 °C": {"prefactor_THz": 4.9, "log10_of_the_rate_per_second": {"r²SCAN": 5.8, "HSE06": 5.2, "DD-PBE0": 5.1, "HISS": 4.0, "HSE06, relaxed": 5.1}, "range_in_decades": 1.8}, "250 °C": {"prefactor_THz": 4.5, "log10_of_the_rate_per_second": {"r²SCAN": 7.7, "HSE06": 7.3, "DD-PBE0": 7.2, "HISS": 6.5, "HSE06, relaxed": 7.3}, "range_in_decades": 1.3}, "400 °C": {"prefactor_THz": 4.3, "log10_of_the_rate_per_second": {"r²SCAN": 8.8, "HSE06": 8.5, "DD-PBE0": 8.4, "HISS": 7.8, "HSE06, relaxed": 8.4}, "range_in_decades": 1.0}}}, {"hop": "the vacancy moves", "saddles_on_the_way": 1, "film's_change": {"furthest_move": "O by 3.13 Å", "move_over_0.5_Å": "4 O and 1 Zn", "bonds_broken": "1 In–O, 1 Ga–O and 1 Zn–O", "bonds_made": "1 In–O and 3 Zn–O"}, "saddle": {"its_unstable_mode_moves_most": "O", "moving_O's_metals": "Zn at 1.89 Å (4 O), In at 1.96 Å (5 O)", "atoms_within_3.5_Å_of_the_moving_O_xyz": "O 0.00 0.00 0.00; Zn 0.62 1.41 1.09; In -0.99 0.10 -1.69; O 1.40 -0.30 1.90; Ga 2.26 -1.38 0.58; O -1.77 -1.92 -1.05; Ga 0.07 -1.55 2.46; O -1.61 -0.86 2.27; O -0.01 2.01 -2.26; Zn -2.62 -1.52 0.67; O 1.62 2.78 0.12; O 0.02 -0.64 -3.31; In -0.27 -3.32 -0.65; O 0.04 -3.13 1.49; O 1.87 -2.87 -0.52; O -0.45 2.45 2.44", "imaginary_wavenumber_cm⁻¹": 150}, "end": {"metals_about_the_emptied_site": "In2GaZn"}, "end_over_the_start_eV": {"r²SCAN": -0.84, "HSE06": -0.95, "DD-PBE0": -0.97, "HISS": -1.09, "HSE06, relaxed": -0.93}, "barrier_eV": {"r²SCAN": 0.95, "HSE06": 0.83, "DD-PBE0": 0.82, "HISS": 0.76, "HSE06, relaxed": 0.84}, "barrier's_range_across_methods": {"eV": 0.19, "percent_of_their_mean": 23}, "zero-point_change_eV": 0.03, "rates": {"100 °C": {"prefactor_THz": 1.1, "log10_of_the_rate_per_second": {"r²SCAN": -0.8, "HSE06": 0.9, "DD-PBE0": 1.0, "HISS": 1.8, "HSE06, relaxed": 0.7}, "range_in_decades": 2.6}, "250 °C": {"prefactor_THz": 1.3, "log10_of_the_rate_per_second": {"r²SCAN": 3.0, "HSE06": 4.1, "DD-PBE0": 4.2, "HISS": 4.8, "HSE06, relaxed": 4.0}, "range_in_decades": 1.9}, "400 °C": {"prefactor_THz": 1.5, "log10_of_the_rate_per_second": {"r²SCAN": 5.0, "HSE06": 6.0, "DD-PBE0": 6.0, "HISS": 6.5, "HSE06, relaxed": 5.9}, "range_in_decades": 1.5}}}]}, {"charge": "0", "start": {"vacant_O_site_in_the_perfect_film": {"its_metals_(and_how_many_O_each_has)": "Zn at 1.97 Å (4 O), In at 2.04 Å (6 O), In at 2.09 Å (5 O)", "Bader_charge_e": -1.29, "electron's_potential_energy_over_the_mean_at_O_eV": 0.73}, "trapped_electrons": {"of_the_highest_filled_level": "In with 5 O has 18% (and gains 0.60 e), In with 4 O has 12% (and gains 0.36 e), Zn with 3 O has 10% (and gains 0.21 e)", "closest_of_those_metals": "In–Zn at 2.81 Å, against 2.90 in the perfect film"}}, "search": "13 relaxations at neighbouring places, 10 NEBs and 10 saddles", "ionising": "It can give electrons to the conduction band. In r²SCAN the lowest such way found has its top 0.80 eV over the start. That is only an upper bound, and has no rate, since the band lies well over its true edge at this k-point. That way is lower than any hop that was found at this charge, so in r²SCAN it would probably ionise first.", "hops": [{"hop": "the vacancy moves", "saddles_on_the_way": 1, "film's_change": {"furthest_move": "O by 2.37 Å", "move_over_0.5_Å": "1 O", "bonds_broken": "3 Ga–O", "bonds_made": "2 In–O and 1 Zn–O"}, "saddle": {"its_unstable_mode_moves_most": "O", "moving_O's_metals": "Zn at 1.99 Å (4 O), Ga at 2.06 Å (4 O), Ga at 2.35 Å (4 O)", "atoms_within_3.5_Å_of_the_moving_O_xyz": "O 0.00 0.00 0.00; Zn -1.29 -1.35 -0.69; Ga 1.33 -1.16 1.06; Ga -1.32 -0.10 1.94; In -0.84 2.54 0.11; In 0.56 0.12 -2.63; O 2.73 0.00 0.38; O -2.24 1.31 0.98; Zn 2.15 1.81 0.02; O -0.31 -1.83 -2.33; O 0.93 2.71 1.19; O 1.31 -2.81 0.20; O 2.43 -0.83 -2.21; O -3.20 -0.70 -1.06", "imaginary_wavenumber_cm⁻¹": 313}, "end": {"trapped_electrons": {"of_the_highest_filled_level": "Ga with 3 O has 15% (and gains 0.69 e), Ga with 3 O has 12% (and gains 0.53 e)", "closest_of_those_metals": "Ga–Ga at 2.70 Å, against 3.44 in the perfect film"}, "metals_about_the_emptied_site": "Ga2Zn"}, "end_over_the_start_eV": {"r²SCAN": 0.37, "HSE06": 0.45, "DD-PBE0": 0.45, "HISS": 0.49, "HSE06, relaxed": 0.45}, "barrier_eV": {"r²SCAN": 1.86, "HSE06": 2.17, "DD-PBE0": 2.27, "HISS": 2.69, "HSE06, relaxed": 2.17}, "barrier's_range_across_methods": {"eV": 0.83, "percent_of_their_mean": 37}, "zero-point_change_eV": -0.09, "rates": {"100 °C": {"prefactor_THz": 350.0, "log10_of_the_rate_per_second": {"DD-PBE0": -16.1, "HISS": -21.8}, "range_in_decades": 5.7}, "250 °C": {"prefactor_THz": 230.0, "log10_of_the_rate_per_second": {"DD-PBE0": -7.5, "HISS": -11.5}, "range_in_decades": 4.1}, "400 °C": {"prefactor_THz": 200.0, "log10_of_the_rate_per_second": {"DD-PBE0": -2.7, "HISS": -5.8}, "range_in_decades": 3.2}}, "notes": ["At the saddle, in r²SCAN, HSE06 and relaxed HSE06, the highest filled level lies over the conduction edge or within 0.3 eV of it, so in a larger cell the band may take its electrons."]}]}], "note_on_the_runs": "A run of rough relaxations has up to four, with the time of all and the steps of the longest.", "run_times": ["rough r²SCAN relaxations of a search, in our DFT code, 7 runs (160 atoms): 82 to 470 s each on 8 vCPUs (AMD EPYC).", "rough r²SCAN bands, with their saddles and descents, in our DFT code, 24 runs (160 atoms): 150 to 865 s each on 8 vCPUs (AMD EPYC).", "r²SCAN saddle search and single point, in our DFT code, 5 runs (160 atoms): 260 to 404 s each on 8 vCPUs (AMD EPYC).", "single points in HSE06, DD-PBE0, HISS, with the search for lower states, in our DFT code, 8 runs (160 atoms): 41 to 108 s each on one H200.", "HSE06 saddle search and single point, in our DFT code, 4 runs (160 atoms): 28 to 79 s each on one H200.", "r²SCAN relaxation and single point, in our DFT code, 4 runs (160 atoms): 214 to 318 s each on 8 vCPUs (AMD EPYC).", "HSE06 relaxation and single point, in our DFT code, 4 runs (160 atoms): 21 to 24 s each on one H200.", "the whole cell's rough r²SCAN force constants, by finite differences, in our DFT code, 6 runs (160 atoms): 147 to 155 s each on one H200."]}